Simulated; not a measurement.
{"reaction": "Cu(dmap)2 + CH3OH → Cu(CH3O)(dmap) + Hdmap", "what": "Protolysis in the gas: the CH3O of CH3OH takes the place of dmap on Cu, and that leaves with its H.", "abbreviations": {"Hdmap": "1-dimethylamino-2-propanol, C5H13NO", "dmap": "1-dimethylamino-2-propoxide, C5H12NO"}, "about": "One reaction of two uncharged molecules in the gas. The first is a precursor for atomic layer or chemical vapour deposition, a fragment of one or the product of its earlier exchanges, and the other a co-reactant, etchant, by-product or radical that it may meet. Such reactions run where doses overlap, and are only analogues of those on a surface. The reaction was listed by rule, so the same pair may react faster in another way, and its molecules may never have been made. Each is taken as a monomer, though some, such as BH3 and many of Al's, dimerise. Formulas show which atoms are joined, and no multiple bonds.", "method": {"program": "PySCF 2.15.1, in Gaussian basis sets with density fitting. Elements beyond Kr have scalar-relativistic core potentials, and lighter ones no relativity.", "search": "The learned potential OrbMol-v2 searched each molecule's shapes, conformers and spins. It sought the path from random guesses with the bonds half made, and by drawing the free molecules together, and followed each saddle down on both sides. Isomers of one complex are taken to interconvert freely.", "structures": "The lowest few forms of each molecule and the lowest path's saddles were relaxed in ωB97X-D3(BJ), in def2-TZVP with def2-SVP on C and H. So were that path's intermediates, and the reactants' complex and the deepest one where the potential binds them by over 34 kJ/mol, in one whole spin. That functional also gave the harmonic vibrations (by finite differences), the dipoles, the Mayer bond orders and the Hirshfeld charges, whose free atoms are spherical, spin-restricted Hartree–Fock ones.", "energies": "Single points on those structures in def2-TZVPD, with no counterpoise correction. ωB97M-V is the main method, and each molecule has the spin that is lowest in it. Open shells are unrestricted, and so is a singlet saddle, pair's complex or molecule with a partly filled d shell, where ωB97X-D3(BJ) finds that lower. Those states were tested for stability only in that functional, from which the others start. The d⁰ molecules of Cr, Ru and Os were tested too, unless a doubt says otherwise, but are taken as open shells only where all four functionals prefer that by 8 kJ/mol or more, since exact exchange favours it. Other singlet molecules are restricted and untested. r²SCAN has no exact exchange, and usually puts barriers too low. Spin–orbit coupling is left out, but for the levels of free O, OH and halogen atoms, which are from separate first-order PBE0 runs in our DFT code.", "thermal_terms": "Ideal gases at 1 bar, of rigid rotors with unscaled harmonic vibrations, each in one conformer. The entropy of modes under about 100 cm⁻¹ is damped by Grimme's formula. All the methods share these terms.", "rates": "Transition-state theory from the free reactants over each saddle, with Eckart's tunnelling. That is in series with their meeting, as hard spheres 5 Å across, and with the products' parting, by detailed balance with such a meeting (or for a single product, with its falling apart at kT/h). They're forward rates, in the limit of high pressure, with any complex in a steady state. An error of 10 kJ/mol changes one eightfold at 300 °C. The shared entropies' error can be tenfold too, and isn't in the spread."}, "known_errors": ["Against measurements on small molecules, ωB97M-V missed three of our five marks. Its reaction enthalpies are off by 7 kJ/mol on average (8%) in 27 cases with no transition metal, which passed, and by 20 (24%) in 14 with one, which missed. Its 16 rates of abstraction are off threefold on average, which passed. Its 12 other rates are off twentyfold, and their changes between like cases by 106%, which missed. The worst are its only two of transition metals: Ti(NMe2)4 with NH3 is ten million times too slow, for no known reason, and Fe(CO)4 with H2, which changes spin, 20,000 times too fast. Its 20 activation energies are off by 7 kJ/mol (42%), which missed. In that order CCSD(T), which lacks that Ti case, is off by 6%, 16%, elevenfold, eightfold and 21%. Four more cases have no calculated rate. Nearly all the rates are of silanes and germanes, and none is of Mo, W, Ru, Rh or Ir, nor of an exchange between centres, a silylation, an addition to an oxo or a transfer of O.", "In 47 random cases with a rate, most of them small, a separate search from other random starts gave one over ten times higher in 1 (2%), by 300,000 times, and over ten times lower in 2.", "DFT refines only the potential's lowest saddle for a stage, unless that fails. "], "molecules": {"Cu(dmap)2": {"spin": "doublet", "reacting_bonds": ["Cu–O 1.88 Å, order 0.75; summed over that group's 2 donor atoms, 1.17"], "charges_e": ["Cu +0.57"], "dipole_D": 0.18, "symmetry_number": 2}, "CH3OH": {"spin": "singlet", "reacting_bonds": ["H–O 0.96 Å, order 0.98"], "dipole_D": 1.78, "symmetry_number": 1}, "Cu(CH3O)(dmap)": {"spin": "doublet", "reacting_bonds": ["Cu–O 1.79 Å, order 0.91"], "charges_e": ["Cu +0.61"], "dipole_D": 5.45, "symmetry_number": 1}, "Hdmap": {"spin": "singlet", "reacting_bonds": ["H–O 0.97 Å, order 0.96"], "dipole_D": 2.67, "symmetry_number": 1}}, "reaction_enthalpy_at_298_K_kJ_mol": {"ωB97M-V": 92.0, "PW6B95-D3(BJ)": 87.4, "PBE0-D3(BJ)": 85.1, "r²SCAN-D4": 88.2, "range": "6.9 kJ/mol, 8% of their mean size", "signs": "agree"}, "of_which_zero_point_kJ_mol": -1.7, "reaction_entropy_at_298_K_J_mol_K": 53.6, "ωB97M-V_reaction_free_energy_at_1_bar_kJ_mol": {"100 °C": 72.3, "200 °C": 67.3, "300 °C": 62.4, "400 °C": 57.6}, "paths": [{"whole_spin": "doublet", "tries": 176, "path": "The lowest found. A lower one may exist.", "stages": [{"saddle_between": "the reactants' complex and the products' complex, by descents on the potential, whose saddle is like this one", "imaginary_mode_cm-1": "249i", "enthalpy_over_the_free_reactants_at_298_K_kJ_mol": {"ωB97M-V": -7.8, "PW6B95-D3(BJ)": -4.6, "PBE0-D3(BJ)": -8.1, "r²SCAN-D4": -11.0, "range": "6.4 kJ/mol, of values near zero", "signs": "agree"}, "of_which_zero_point_kJ_mol": -1.2, "entropy_at_298_K_J_mol_K": -176.8, "parting": ["Cu–N 2.05 Å, order 0.45; summed over that group's 2 donor atoms, 0.77", "H–O 1.34 Å, order 0.35"], "forming": ["Cu–O 2.15 Å, order 0.37", "H–O 1.11 Å, order 0.64"], "charge_on_the_first_reactants_atoms_e": 0.26, "spin_on_them": 0.99, "structure_Å": "Cu 0.00 0.00 0.00; C -0.50 0.30 -4.00; H 0.20 0.33 -4.85; H -0.86 1.32 -3.78; H -1.37 -0.31 -4.29; C 0.15 -0.30 -2.75; H 0.50 -1.32 -3.02; O -0.76 -0.36 -1.69; C 1.37 0.52 -2.34; H 1.08 1.59 -2.30; H 2.22 0.42 -3.04; N 1.79 0.15 -0.97; C 2.37 -1.20 -0.92; H 2.60 -1.45 0.13; H 1.64 -1.94 -1.30; H 3.29 -1.26 -1.53; C 2.73 1.11 -0.40; H 2.29 2.12 -0.44; H 2.92 0.85 0.65; H 3.68 1.11 -0.96; C 0.34 -0.77 4.25; H 0.20 0.30 4.47; H 1.38 -1.04 4.49; H -0.33 -1.35 4.90; C 0.06 -1.04 2.77; H 0.22 -2.12 2.58; O 0.96 -0.33 1.94; C -1.39 -0.67 2.42; H -1.55 0.38 2.71; H -2.10 -1.31 2.98; N -1.64 -0.77 0.97; C -1.81 -2.16 0.53; H -0.93 -2.75 0.81; H -2.71 -2.61 1.00; H -1.90 -2.17 -0.56; C -2.80 0.04 0.58; H -3.72 -0.32 1.07; H -2.61 1.09 0.86; H -2.91 -0.02 -0.51; C 0.39 3.04 1.20; H 0.34 3.42 0.15; H -0.22 3.72 1.81; H 1.45 3.17 1.53; O -0.04 1.72 1.30; H 0.64 0.73 1.88"}], "lowest_complexes_found": [{"what": "the reactants' complex", "enthalpy_over_the_free_reactants_at_298_K_kJ_mol": {"ωB97M-V": -47.7, "PW6B95-D3(BJ)": -45.0, "PBE0-D3(BJ)": -48.2, "r²SCAN-D4": -49.4, "range": "4.4 kJ/mol, 9% of their mean size", "signs": "agree"}, "entropy_at_298_K_J_mol_K": -153.6, "parting": ["Cu–O 1.91 Å, order 0.65; summed over that group's 2 donor atoms, 1.08", "H–O 0.99 Å, order 0.88"], "forming": ["Cu–O 3.14 Å, order 0.04", "H–O 1.71 Å, order 0.12"], "charge_on_the_first_reactants_atoms_e": 0.1, "spin_on_them": 1.0}]}], "rates": {"°C": [100, 200, 300, 400], "log10_rate_constant_cm3_per_molecule_and_s": {"ωB97M-V": [-19.7, -17.0, -15.3, -14.8], "PW6B95-D3(BJ)": [-19.0, -16.5, -15.2, -15.0], "PBE0-D3(BJ)": [-18.7, -16.2, -14.9, -14.7], "r²SCAN-D4": [-19.1, -16.5, -15.0, -14.5], "range": [1.0, 0.8, 0.4, 0.5]}, "ωB97M-V_log10_chance_per_collision": [-10.3, -7.6, -6.0, -5.5], "ωB97M-V_limited_at_300_°C_by": "the products' parting, so this is only a ceiling, and the need to line up can make the real rate far lower", "ωB97M-V_tunnelling_factor_at_the_highest_saddle": [1.0, 1.0, 1.0, 1.0]}, "doubts": ["Some of these results are doubtful; see the notes after them."], "notes_on_the_results": {"doubts": ["Its highest saddle lies below the free reactants in electronic energy, where transition-state theory overstates the rate. No barrier was sought on the way into the complex before it."]}, "run_times": ["search over shapes, conformers and spins, with the learned potential OrbMol-v2, 2 runs (25 to 39 atoms): 72 to 197 s each on 16 vCPUs (AMD EPYC, Intel Xeon).", "ωB97X-D3(BJ) relaxations and vibrations, and single points in four functionals, in PySCF (39 atoms): 6,426 s on 32 vCPUs (AMD EPYC).", "search over shapes, conformers and spins, with the learned potential OrbMol-v2, 2 runs (6 to 20 atoms): 12 to 74 s each on 4 vCPUs (AMD EPYC).", "ωB97X-D3(BJ) relaxations and vibrations, and single points in four functionals, in PySCF (6 atoms): 31 s on 4 vCPUs (AMD EPYC).", "ωB97X-D3(BJ) relaxations and vibrations, and single points in four functionals, in PySCF, 2 runs (20 to 25 atoms): 757 to 6,739 s each on 8 vCPUs (AMD EPYC).", "search for a reaction's path, with the learned potential OrbMol-v2 (45 atoms): 2,450 s on 16 vCPUs (Intel Xeon).", "ωB97X-D3(BJ) saddle search and vibrations, and single points in four functionals, in PySCF (45 atoms): 18,954 s on 32 vCPUs (AMD EPYC).", "ωB97X-D3(BJ) relaxation of a complex, its vibrations, and single points in four functionals, in PySCF (45 atoms): 14,881 s on 32 vCPUs (Intel Xeon).", "search for a reaction's path, with the learned potential OrbMol-v2 (45 atoms): 2,725 s on 32 vCPUs (AMD EPYC)."]}